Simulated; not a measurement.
{"formula": "FrBi2Cl7", "space_group": "Cmmm", "property": "band gap", "method": {"name": "HSE06, without phonons or spin–orbit coupling, but for the values that name the coupling", "program": "dft", "known_error": "In our tests on 56 compounds of Tl, Pb or Bi, HSE06 without spin–orbit coupling missed the measured gap by 0.5 eV on average, and was usually too wide."}, "notes": ["The change that spin–orbit coupling makes to the gap is from HSE06 made self-consistent with it.", "In our tests on 16 gaps under 4 eV, HSE06 with the coupling was 0.2 eV narrower than measured on average, and it can be 1 eV narrower in an ionic crystal.", "Coordinates of k are in the reciprocal axes of the conventional cell.", "The remaining notes are on the crystal's structure and ground state.", "Nearly all the compounds of Fr from which the hull is built are copies of like elements' compounds, so a missing competing phase is likelier than usual."], "values": {"band_gap_eV": 2.57, "gap_type": "indirect", "valence_top_at": "zone-boundary point k = (0.5, 0.5, 0.5)", "conduction_bottom_at": "zone-boundary point k = (0, 0, 0.5)", "least_direct_gap_eV": 2.88, "least_direct_gap_at": "zone-boundary point k = (0.5, 0.5, 0.5)", "band_gap_with_spin_orbit_eV": 1.96, "least_direct_gap_with_spin_orbit_eV": 2.05}, "structure": {"cell": {"a": 8.625, "b": 13.875, "c": 5.406}, "sites": [["Fr", "2a", 0, 0, 0], ["Bi", "4j", 0, 0.3003, 0.5], ["Cl", "2c", 0.5, 0, 0.5], ["Cl", "4i", 0, 0.2856, 0], ["Cl", "8q", 0.188, 0.138, 0.5]], "relaxed_in": "r²SCAN+rVV10", "starting_structure": "a guess, made by putting other elements into another crystal's structure, with its cell estimated from like compounds, by learned potentials and a fit to DFT's volumes"}, "ground_state": {"method": "r²SCAN+rVV10", "program": "dft", "energy_above_hull_meV_per_atom": 35, "band_gap_eV": 2.13, "band_gap_with_spin_orbit_eV": 1.57, "magnetic_order": "none"}, "run_times": {"this_property": ["HSE06 single point with band energies, 2 runs (10 atoms): 14 s (12 k-points, bands at 2 k-points) and 30 s (45 k-points, bands at 5 k-points) on 16 vCPUs (Intel Xeon).", "HSE06+SOC single point with band energies (10 atoms, 12 k-points, bands at 2 k-points): 2.5 min on 32 vCPUs (Intel Xeon).", "Together these used 93 vCPU-minutes."]}}